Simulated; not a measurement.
{"series": "Adsorption of water and the alcohols, ROH, on hydroxylated monoclinic HfO₂(-111), with 2.3 terminal OH and 2.3 bridging OH per nm²", "what_changes": "the group R", "about": "These values are gathered from the members' own records, and the series may have further members that aren't given here. A pair of members is compared in the methods that have both. The methods disagree on it if two put it in opposite orders, each by more than any stated margin, and it's otherwise too close to tell if one is within that margin. Signs are counted likewise. A percentage is null where the mean size is within the margin. Agreement between methods doesn't show that they're right.", "quantities": [{"quantity": "adsorption energy, in eV", "methods_and_checks": ["Plane-wave PAW DFT, with one adsorbate in a periodic slab's cell. A learned potential proposed the poses, r²SCAN+rVV10 relaxed the best, and the other functionals took its lowest structure, which they relaxed again on metals and left as it was elsewhere, so another form may be lower in them. Each value is for the lowest structure found in which the adsorbate stays whole, counted from the clean slab and the free adsorbate, and is negative for binding. A member that reacted in every start, or in effect in its lowest structure, is missing. Reactions weren't searched for and no barrier was calculated, so a member with no remark on a lower product may be only metastable too. Members can also differ in their cell, as each one's coverage shows, and unlike surfaces in their slab's thickness and in how fully they're ended."], "members": [{"member": "H2O", "note": "0.8 per nm²; O bonded to the surface's Hf at 2.29 Å, hydrogen-bonded; its class is unchecked against measurements", "r²SCAN+rVV10": -1.4, "rev-vdW-DF2": -1.23, "RPBE-D3": -1.11, "HSE06-D3": -1.31, "ωB97M-V": -1.38}, {"member": "MeOH", "note": "0.8 per nm²; O bonded to the surface's Hf at 2.28 Å, hydrogen-bonded; its class is unchecked against measurements", "r²SCAN+rVV10": -1.45, "rev-vdW-DF2": -1.28, "RPBE-D3": -1.15, "HSE06-D3": -1.39, "ωB97M-V": -1.46}, {"member": "EtOH", "note": "0.8 per nm²; O bonded to the surface's Hf at 2.28 Å, hydrogen-bonded; its class is unchecked against measurements", "r²SCAN+rVV10": -1.49, "rev-vdW-DF2": -1.31, "RPBE-D3": -1.2, "HSE06-D3": -1.44, "ωB97M-V": -1.51}, {"member": "iPrOH", "note": "0.8 per nm²; O bonded to the surface's Hf at 2.27 Å, hydrogen-bonded; its class is unchecked against measurements", "r²SCAN+rVV10": -1.53, "rev-vdW-DF2": -1.34, "RPBE-D3": -1.25, "HSE06-D3": -1.51, "ωB97M-V": -1.57}, {"member": "BuOH", "note": "0.8 per nm²; O bonded to the surface's Hf at 2.26 Å, hydrogen-bonded; its class is unchecked against measurements", "r²SCAN+rVV10": -1.62, "rev-vdW-DF2": -1.38, "RPBE-D3": -1.29, "HSE06-D3": -1.58, "ωB97M-V": -1.66}, {"member": "tBuOH", "note": "0.8 per nm²; O bonded to the surface's Hf at 2.32 Å, hydrogen-bonded; its class is unchecked against measurements", "r²SCAN+rVV10": -1.47, "rev-vdW-DF2": -1.23, "RPBE-D3": -1.16, "HSE06-D3": -1.45, "ωB97M-V": -1.51}], "agreement": {"margin": 0.05, "all methods": {"on_each_member's_sign": {"agree": 6, "disagree": 0}, "on_each_pair's_order": {"agree": 8, "disagree": 0, "too_close_to_tell": 7}}, "rev-vdW-DF2 against r²SCAN+rVV10": {"on_each_member's_sign": {"agree": 6, "disagree": 0}, "on_each_pair's_order": {"agree": 8, "disagree": 0, "too_close_to_tell": 7}, "mean_difference": 0.198, "mean_absolute_difference_as_percent_of_the_mean_size": 13.3, "mean_absolute_difference_in_changes_between_members_as_percent_of_their_mean_size": 41.9}, "RPBE-D3 against r²SCAN+rVV10": {"on_each_member's_sign": {"agree": 6, "disagree": 0}, "on_each_pair's_order": {"agree": 8, "disagree": 0, "too_close_to_tell": 7}, "mean_difference": 0.3, "mean_absolute_difference_as_percent_of_the_mean_size": 20.1, "mean_absolute_difference_in_changes_between_members_as_percent_of_their_mean_size": 23.5}, "HSE06-D3 against r²SCAN+rVV10": {"on_each_member's_sign": {"agree": 6, "disagree": 0}, "on_each_pair's_order": {"agree": 10, "disagree": 0, "too_close_to_tell": 5}, "mean_difference": 0.0467, "mean_absolute_difference_as_percent_of_the_mean_size": 3.1, "mean_absolute_difference_in_changes_between_members_as_percent_of_their_mean_size": 35.3}, "ωB97M-V against r²SCAN+rVV10": {"on_each_member's_sign": {"agree": 6, "disagree": 0}, "on_each_pair's_order": {"agree": 10, "disagree": 0, "too_close_to_tell": 5}, "mean_difference": -0.0217, "mean_absolute_difference_as_percent_of_the_mean_size": 1.9, "mean_absolute_difference_in_changes_between_members_as_percent_of_their_mean_size": 30.1}}}]}